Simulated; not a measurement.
{"material": "P4/nmm BaHfN₂(001) on P-6m2 InSe(0001)", "family": "junctions of semiconductors and insulators", "design": {"substrate": "InSe P-6m2", "film": "BaHfN2", "fit": 1}, "method": "One abrupt interface between two stoichiometric slabs in vacuum, at 0 K, with the film strained to the substrate. Indices are on the axes of each space group's standard setting. Each crystal was relaxed beforehand in r²SCAN+rVV10 in VASP. The learned potential PET-MAD ranked its faces and endings, and with D3 chose the arrangement, and but for magnetic metals and some other magnets set the film's thinning and inner displacements and each slab's far face, which DFT holds as they are. r²SCAN+rVV10 in our DFT code (PAW, 480 eV, dipole correction) relaxed up to 6 Å on each side of the interface, and the same atoms of each slab alone, for up to three pairs of endings. The values are those of the pair with the highest work of separation less the cost of its two cuts, which is the potential's less what the bare slabs gain in DFT. Band edges are those of the unstrained bulk crystals in HSE06, plus any spin–orbit shift from r²SCAN in VASP, lined up by the atoms' potentials in each slab's middle, and followed to the interface along any field there.", "check_against_measurements": {"summary": "The valence offsets were compared with published measurements on 103 pairs, whatever face was measured, and the conduction offsets on 40, many of them derived from measured gaps. They were 0.91 and 0.93 eV off (root mean square). Half of the valence offsets were within 0.38 eV, but 19 missed by over 1 eV, and the worst by 3.9 eV. Sorted afterwards, those with a face that is said to be made neutral by a partly filled plane, or with a warning of a field, did no better than predicting no change, and those with a gap of over 6 eV were about 1.2 eV off. The work and the dipole are unchecked. About a fifth of the library was added after this comparison: most of its magnets, ordered alloys and semimetals, every crystal of over 24 atoms, and those with Pr, Nd or a noble gas.", "properties": {"valence offset": {"bar": "missed, with a mean error in a change of 0.92 eV, against a bar of 0.35 and 1.76 for predicting no change", "least_change_taken_as_resolved": "0.95 eV"}, "conduction offset": {"bar": "missed, with a mean error in a change of 0.70 eV, against a bar of 0.35 and 1.42 for predicting no change", "least_change_taken_as_resolved": "0.95 eV"}}}, "warnings": ["Nothing tests how far the two crystals would react in time, or whether this interface could be grown. Other faces, endings or oxygen contents can give very different values."], "caution": "Some of these results are doubtful; see the notes after them.", "substrate": {"formula": "InSe", "space_group": "P-6m2", "lattice_lengths_A": [4.026, 4.026, 16.891], "face": "(0001)", "cells_in_the_ending": 1, "outer_planes_before_relaxing": "Se, In at 1.3 Å", "on_the_relaxed_bare_face": "each element's outermost atom lies at a depth of 0.0 Å for Se and 1.3 Å for In", "hse06_gap_eV": 1.1, "r2scan_rvv10_gap_without_spin_orbit_coupling_eV": 0.79, "spin_orbit_coupling_included": true, "bare_ionisation_energy_eV": 5.66, "bare_electron_affinity_eV": 4.56}, "film": {"formula": "BaHfN2", "space_group": "P4/nmm", "lattice_lengths_A": [4.123, 4.123, 8.356], "face": "(001)", "cells_in_the_ending": 1, "outer_planes_before_relaxing": "BaN, Hf at 2.2 Å, N₂ at 2.9 Å", "on_the_relaxed_bare_face": "each element's outermost atom lies at a depth of 0.0 Å for Ba, 0.3 Å for N and 2.3 Å for Hf", "note": "The lattice lengths are the unstrained crystal's, and the bare levels the strained film's.", "hse06_gap_eV": 2.14, "r2scan_rvv10_gap_without_spin_orbit_coupling_eV": 1.6, "spin_orbit_coupling_included": true, "bare_ionisation_energy_eV": 2.48, "bare_electron_affinity_eV": 0.33}, "fit": "5 cells of BaHfN₂(001) on 6 of InSe(0001), with [100] along [11-20], in 84.2 Å² and 216 atoms; the film is strained by +1.5% and −2.4% in the plane and +0.7% along its normal", "values": {"valence_offset_eV": 0.88, "conduction_offset_eV": 1.93, "work_of_separation_J_per_m2": 0.43, "shortest_distance_across_A": 3.39, "interface_dipole_eV": -2.3, "alignment": "staggered (type II), with the lower conduction edge in InSe and the higher valence edge in BaHfN₂"}, "standard_errors": {"valence_offset_eV": 0.2, "conduction_offset_eV": 0.2, "interface_dipole_eV": 0.2}, "definitions": {"valence_offset_eV": "The film's valence edge less the substrate's.", "conduction_offset_eV": "The film's conduction edge less the substrate's.", "work_of_separation_J_per_m2": "The energy to part the interface into two relaxed slabs, with the film still strained.", "shortest_distance_across_A": "The shortest distance between an atom of the substrate and one of the film.", "interface_dipole_eV": "How far joining raises the film's levels against the substrate's, from where a common vacuum level puts them.", "standard_errors": "Rough allowances for tied endings, a field in a slab, charge in r²SCAN's bands or a semimetal's gap on the k-mesh. They aren't statistical, and leave out the method's own error."}, "search": ["the learned potential PET-MAD, with D3's dispersion, relaxed 32 placings, and has a work of separation of 0.71 J/m² for this one", "InSe ends, before relaxing and in one cell of its face, in Se, In at 1.3 Å", "BaHfN₂ ends, before relaxing and in one cell of its face, in BaN, Hf at 2.2 Å, N₂ at 2.9 Å"], "other_endings": [], "bonding": "shortest distance across 3.39 Å (Ba–Se, the film's atom first); contacts within 1.17 times their covalent radii and 0.7 Å of both atoms' shortest: Ba–Se 8.3 per nm² at 3.39–3.78 Å", "structure": {"cell_A": [[4.026, 0.0, 0.0], [0.0, 20.92, 0.0], [0.0, 0.0, 71.68]], "symbols": "Se In In Se Se In In Se Se In In Se Se In In Se Se In In Se Se In In Se Se In In Se Se In In Se Se In In Se Se In In Se Se In In Se Se In In Se Se In In Se Se In In Se Se In In Se Se In In Se Se In In Se Se In In Se Se In In Se Se In In Se Se In In Se Se In In Se Se In In Se Se In In Se Ba N Hf N N Hf N Ba Ba N Hf N N Hf N Ba Ba N Hf N N Hf N Ba Ba N Hf N N Hf N Ba Ba N Hf N N Hf N Ba Ba N Hf N N Hf N Ba Ba N Hf N N Hf N Ba Ba N Hf N N Hf N Ba Ba N Hf N N Hf N Ba Ba N Hf N N Hf N Ba Ba N Hf N N Hf N Ba Ba N Hf N N Hf N Ba Ba N Hf N N Hf N Ba Ba N Hf N N Hf N Ba Ba N Hf N N Hf N Ba", "substrate_atoms": 96, "positions_from_the_learned_potential_A": [[0.0, 0.01, 7.39], [0.0, 2.33, 8.66], [0.0, 2.32, 11.45], [0.0, 0.0, 12.72], [2.01, 1.16, 15.84], [0.0, 0.0, 17.11], [0.0, 0.0, 19.89], [2.01, 1.16, 21.16], [0.0, 0.0, 24.28], [0.0, 2.32, 25.55], [0.0, 2.32, 28.34], [0.0, 0.0, 29.61], [2.01, 1.16, 32.73], [4.02, 0.01, 33.97], [0.02, 0.02, 36.79], [2.03, 1.18, 38.14], [2.02, 3.49, 7.39], [2.02, 5.82, 8.66], [2.01, 5.81, 11.45], [2.01, 3.49, 12.72], [0.0, 4.65, 15.84], [2.01, 3.49, 17.11], [2.01, 3.49, 19.89], [0.0, 4.65, 21.16], [2.01, 3.49, 24.28], [2.01, 5.81, 25.55], [2.01, 5.81, 28.34], [2.01, 3.49, 29.61], [0.0, 4.65, 32.73], [2.01, 3.49, 33.97], [2.03, 3.49, 36.78], [0.01, 4.63, 38.1], [0.0, 6.98, 7.39], [0.0, 9.3, 8.66], [0.0, 9.3, 11.45], [0.0, 6.97, 12.72], [2.01, 8.14, 15.84], [0.0, 6.97, 17.11], [0.0, 6.97, 19.89], [2.01, 8.14, 21.16], [0.0, 6.97, 24.28], [0.0, 9.3, 25.55], [0.0, 9.3, 28.34], [0.0, 6.97, 29.61], [2.01, 8.14, 32.73], [4.03, 6.97, 33.98], [0.01, 6.99, 36.8], [2.03, 8.11, 38.2], [2.02, 10.47, 7.39], [2.02, 12.79, 8.66], [2.01, 12.78, 11.45], [2.01, 10.46, 12.72], [0.0, 11.62, 15.84], [2.01, 10.46, 17.11], [2.01, 10.46, 19.89], [0.0, 11.62, 21.16], [2.01, 10.46, 24.28], [2.01, 12.78, 25.55], [2.01, 12.78, 28.34], [2.01, 10.46, 29.61], [0.0, 11.62, 32.73], [2.01, 10.46, 33.97], [2.03, 10.39, 36.79], [0.01, 11.59, 38.09], [0.0, 13.95, 7.39], [0.0, 16.28, 8.66], [0.0, 16.27, 11.45], [0.0, 13.95, 12.72], [2.01, 15.11, 15.84], [0.0, 13.95, 17.11], [0.0, 13.95, 19.89], [2.01, 15.11, 21.16], [0.0, 13.95, 24.28], [0.0, 16.27, 25.55], [0.0, 16.27, 28.34], [0.0, 13.95, 29.61], [2.01, 15.11, 32.73], [4.02, 13.95, 33.96], [0.01, 13.9, 36.76], [2.02, 15.05, 38.13], [2.02, 17.44, 7.39], [2.02, 19.76, 8.66], [2.01, 19.76, 11.45], [2.01, 17.43, 12.72], [0.0, 18.6, 15.84], [2.01, 17.43, 17.11], [2.01, 17.43, 19.89], [0.0, 18.6, 21.16], [2.01, 17.43, 24.28], [2.01, 19.76, 25.55], [2.01, 19.76, 28.34], [2.01, 17.43, 29.61], [0.0, 18.6, 32.73], [2.01, 17.43, 33.97], [2.03, 17.36, 36.77], [0.01, 18.58, 38.02], [1.99, 12.36, 64.29], [3.99, 14.45, 63.93], [3.99, 14.46, 61.97], [1.98, 14.46, 61.15], [4.0, 12.37, 61.33], [1.98, 12.37, 60.52], [1.98, 12.37, 58.54], [3.99, 14.46, 58.31], [1.98, 12.37, 55.77], [3.99, 14.46, 55.54], [3.99, 14.46, 53.56], [1.98, 14.46, 52.75], [3.99, 12.37, 52.91], [1.98, 12.37, 52.11], [1.98, 12.37, 50.13], [3.99, 14.46, 49.9], [1.98, 12.37, 47.36], [3.99, 14.46, 47.13], [4.0, 14.45, 45.14], [1.98, 14.45, 44.38], [4.0, 12.36, 44.52], [1.98, 12.37, 43.68], [1.97, 12.39, 41.73], [0.03, 14.4, 41.15], [1.99, 8.18, 64.29], [3.99, 10.27, 63.93], [3.99, 10.27, 61.97], [1.98, 10.28, 61.15], [4.0, 8.18, 61.33], [1.98, 8.18, 60.52], [1.98, 8.18, 58.54], [3.99, 10.28, 58.31], [1.98, 8.18, 55.77], [3.99, 10.28, 55.54], [3.99, 10.28, 53.56], [1.98, 10.28, 52.75], [3.99, 8.18, 52.91], [1.98, 8.18, 52.11], [1.98, 8.18, 50.13], [3.99, 10.28, 49.9], [1.98, 8.18, 47.36], [3.99, 10.28, 47.13], [4.0, 10.28, 45.14], [1.98, 10.28, 44.37], [4.0, 8.18, 44.54], [1.98, 8.18, 43.7], [1.97, 8.2, 41.76], [4.02, 10.2, 41.21], [1.99, 4.0, 64.29], [3.99, 6.09, 63.93], [3.99, 6.09, 61.97], [1.98, 6.09, 61.15], [4.0, 4.0, 61.33], [1.98, 4.0, 60.52], [1.98, 4.0, 58.54], [3.99, 6.09, 58.31], [1.98, 4.0, 55.77], [3.99, 6.09, 55.54], [3.99, 6.09, 53.56], [1.98, 6.09, 52.75], [3.99, 4.0, 52.91], [1.98, 4.0, 52.11], [1.98, 4.0, 50.13], [3.99, 6.09, 49.9], [1.98, 4.0, 47.36], [3.99, 6.09, 47.13], [4.0, 6.09, 45.14], [1.98, 6.08, 44.37], [4.0, 4.0, 44.52], [1.98, 4.0, 43.68], [1.96, 4.01, 41.73], [4.02, 6.05, 41.21], [1.99, 20.73, 64.29], [3.99, 1.9, 63.93], [3.99, 1.91, 61.97], [1.98, 1.91, 61.15], [4.0, 20.73, 61.33], [1.98, 20.74, 60.52], [1.98, 20.74, 58.54], [3.99, 1.91, 58.31], [1.98, 20.74, 55.77], [3.99, 1.91, 55.54], [3.99, 1.91, 53.56], [1.98, 1.91, 52.75], [3.99, 20.74, 52.91], [1.98, 20.74, 52.11], [1.98, 20.74, 50.13], [3.99, 1.91, 49.9], [1.98, 20.74, 47.36], [3.99, 1.91, 47.13], [4.0, 1.91, 45.14], [1.98, 1.92, 44.38], [4.0, 20.74, 44.54], [1.98, 20.75, 43.7], [1.96, 20.76, 41.75], [0.05, 1.89, 41.14], [1.99, 16.55, 64.29], [3.99, 18.64, 63.93], [3.99, 18.64, 61.97], [1.98, 18.64, 61.15], [4.0, 16.55, 61.33], [1.98, 16.55, 60.52], [1.98, 16.55, 58.54], [3.99, 18.64, 58.31], [1.98, 16.55, 55.77], [3.99, 18.64, 55.54], [3.99, 18.64, 53.56], [1.98, 18.64, 52.75], [3.99, 16.55, 52.91], [1.98, 16.55, 52.11], [1.98, 16.55, 50.13], [3.99, 18.64, 49.9], [1.98, 16.55, 47.36], [3.99, 18.64, 47.13], [4.0, 18.64, 45.14], [1.98, 18.64, 44.35], [4.0, 16.55, 44.54], [1.98, 16.53, 43.7], [1.96, 16.56, 41.76], [4.0, 18.61, 41.34]], "relaxed_positions_A": [[0.0, 0.01, 7.39], [0.0, 2.33, 8.66], [0.0, 2.32, 11.45], [0.0, 0.0, 12.72], [2.01, 1.16, 15.84], [0.0, 0.0, 17.11], [0.0, 0.0, 19.89], [2.01, 1.16, 21.16], [0.0, 0.0, 24.28], [0.0, 2.32, 25.55], [0.0, 2.32, 28.34], [0.0, 0.0, 29.61], [2.01, 1.16, 32.73], [4.03, 0.0, 33.98], [0.01, 0.05, 36.78], [2.02, 1.19, 38.12], [2.02, 3.49, 7.39], [2.02, 5.82, 8.66], [2.01, 5.81, 11.45], [2.01, 3.49, 12.72], [0.0, 4.65, 15.84], [2.01, 3.49, 17.11], [2.01, 3.49, 19.89], [0.0, 4.65, 21.16], [2.01, 3.49, 24.28], [2.01, 5.81, 25.55], [2.01, 5.81, 28.34], [2.01, 3.49, 29.61], [0.0, 4.65, 32.73], [2.01, 3.49, 33.98], [2.02, 3.49, 36.77], [0.01, 4.66, 38.05], [0.0, 6.98, 7.39], [0.0, 9.3, 8.66], [0.0, 9.3, 11.45], [0.0, 6.97, 12.72], [2.01, 8.14, 15.84], [0.0, 6.97, 17.11], [0.0, 6.97, 19.89], [2.01, 8.14, 21.16], [0.0, 6.97, 24.28], [0.0, 9.3, 25.55], [0.0, 9.3, 28.34], [0.0, 6.97, 29.61], [2.01, 8.14, 32.73], [4.03, 6.97, 33.99], [0.01, 7.01, 36.78], [2.02, 8.12, 38.15], [2.02, 10.47, 7.39], [2.02, 12.79, 8.66], [2.01, 12.78, 11.45], [2.01, 10.46, 12.72], [0.0, 11.62, 15.84], [2.01, 10.46, 17.11], [2.01, 10.46, 19.89], [0.0, 11.62, 21.16], [2.01, 10.46, 24.28], [2.01, 12.78, 25.55], [2.01, 12.78, 28.34], [2.01, 10.46, 29.61], [0.0, 11.62, 32.73], [2.01, 10.46, 33.99], [2.02, 10.41, 36.78], [0.01, 11.6, 38.05], [0.0, 13.95, 7.39], [0.0, 16.28, 8.66], [0.0, 16.27, 11.45], [0.0, 13.95, 12.72], [2.01, 15.11, 15.84], [0.0, 13.95, 17.11], [0.0, 13.95, 19.89], [2.01, 15.11, 21.16], [0.0, 13.95, 24.28], [0.0, 16.27, 25.55], [0.0, 16.27, 28.34], [0.0, 13.95, 29.61], [2.01, 15.11, 32.73], [4.03, 13.94, 33.98], [0.01, 13.93, 36.77], [2.02, 15.07, 38.11], [2.02, 17.44, 7.39], [2.02, 19.76, 8.66], [2.01, 19.76, 11.45], [2.01, 17.43, 12.72], [0.0, 18.6, 15.84], [2.01, 17.43, 17.11], [2.01, 17.43, 19.89], [0.0, 18.6, 21.16], [2.01, 17.43, 24.28], [2.01, 19.76, 25.55], [2.01, 19.76, 28.34], [2.01, 17.43, 29.61], [0.0, 18.6, 32.73], [2.01, 17.43, 33.98], [2.02, 17.37, 36.77], [0.01, 18.6, 37.99], [1.99, 12.36, 64.25], [3.99, 14.45, 63.89], [4.0, 14.45, 61.92], [1.99, 14.45, 61.1], [4.0, 12.36, 61.28], [1.99, 12.36, 60.47], [1.98, 12.36, 58.49], [4.0, 14.46, 58.26], [1.98, 12.36, 55.72], [4.0, 14.46, 55.49], [4.0, 14.46, 53.51], [1.99, 14.46, 52.71], [4.0, 12.36, 52.87], [1.99, 12.36, 52.06], [1.98, 12.36, 50.08], [4.0, 14.46, 49.85], [1.98, 12.36, 47.31], [4.0, 14.46, 47.08], [4.0, 14.45, 45.1], [1.98, 14.45, 44.33], [4.0, 12.36, 44.48], [1.99, 12.36, 43.66], [1.98, 12.37, 41.7], [-0.0, 14.44, 41.24], [1.99, 8.17, 64.25], [3.99, 10.27, 63.89], [4.0, 10.27, 61.92], [1.99, 10.27, 61.1], [4.0, 8.18, 61.28], [1.99, 8.18, 60.47], [1.98, 8.18, 58.49], [4.0, 10.27, 58.26], [1.98, 8.18, 55.72], [4.0, 10.27, 55.49], [4.0, 10.27, 53.51], [1.99, 10.27, 52.71], [4.0, 8.18, 52.87], [1.99, 8.18, 52.06], [1.98, 8.18, 50.08], [4.0, 10.27, 49.85], [1.98, 8.18, 47.31], [4.0, 10.27, 47.08], [4.0, 10.27, 45.1], [1.98, 10.27, 44.31], [4.0, 8.18, 44.49], [1.98, 8.18, 43.67], [1.98, 8.18, 41.71], [4.0, 10.27, 41.3], [1.99, 3.99, 64.25], [3.99, 6.08, 63.89], [4.0, 6.08, 61.92], [1.99, 6.09, 61.1], [4.0, 3.99, 61.28], [1.99, 3.99, 60.47], [1.98, 4.0, 58.49], [4.0, 6.09, 58.26], [1.98, 4.0, 55.72], [4.0, 6.09, 55.49], [4.0, 6.09, 53.51], [1.99, 6.09, 52.71], [4.0, 4.0, 52.87], [1.99, 4.0, 52.06], [1.98, 4.0, 50.08], [4.0, 6.09, 49.85], [1.98, 4.0, 47.31], [4.0, 6.09, 47.08], [4.0, 6.09, 45.1], [1.98, 6.08, 44.32], [4.0, 4.0, 44.48], [1.99, 3.99, 43.66], [1.98, 4.0, 41.7], [4.0, 6.07, 41.29], [1.99, 20.73, 64.25], [3.99, 1.9, 63.89], [4.0, 1.9, 61.92], [1.99, 1.9, 61.1], [4.0, 20.73, 61.28], [1.99, 20.73, 60.47], [1.98, 20.73, 58.49], [4.0, 1.9, 58.26], [1.98, 20.73, 55.72], [4.0, 1.9, 55.49], [4.0, 1.9, 53.51], [1.99, 1.9, 52.71], [4.0, 20.73, 52.87], [1.99, 20.73, 52.06], [1.98, 20.73, 50.08], [4.0, 1.9, 49.85], [1.98, 20.73, 47.31], [4.0, 1.9, 47.08], [4.0, 1.91, 45.1], [1.98, 1.91, 44.33], [4.0, 20.73, 44.49], [1.99, 20.74, 43.67], [1.98, 20.75, 41.71], [0.0, 1.9, 41.24], [1.99, 16.54, 64.25], [3.99, 18.63, 63.89], [4.0, 18.64, 61.92], [1.99, 18.64, 61.1], [4.0, 16.55, 61.28], [1.99, 16.55, 60.47], [1.98, 16.55, 58.49], [4.0, 18.64, 58.26], [1.98, 16.55, 55.72], [4.0, 18.64, 55.49], [4.0, 18.64, 53.51], [1.99, 18.64, 52.71], [4.0, 16.55, 52.87], [1.99, 16.55, 52.06], [1.98, 16.55, 50.08], [4.0, 18.64, 49.85], [1.98, 16.55, 47.31], [4.0, 18.64, 47.08], [4.0, 18.64, 45.1], [1.99, 18.64, 44.31], [4.0, 16.55, 44.49], [1.98, 16.54, 43.67], [1.98, 16.54, 41.71], [3.99, 18.63, 41.38]], "largest_force_eV_per_A": 0.02}, "notes_on_the_results": {"warnings": ["In r²SCAN's narrower gaps the two crystals' bands overlap, so charge that passes between them may make the offsets too small."]}, "run_times": ["structure search with the learned potential PET-MAD and D3 (216 atoms): 239 s on 16 vCPUs (Intel Xeon).", "r²SCAN+rVV10 potentials and edges of a bulk crystal in our DFT code, 2 runs (8 atoms): 6 to 7 s each on 16 vCPUs (AMD EPYC).", "HSE06 band edges of a bulk crystal in our DFT code, 2 runs (8 atoms): 8 to 10 s each on 16 vCPUs (AMD EPYC, Intel Xeon).", "r²SCAN+rVV10 relaxation of a slab in our DFT code (216 atoms): 1,716 s on 60 vCPUs (Intel Xeon).", "r²SCAN+rVV10 single point of a slab in our DFT code (216 atoms): 714 s on 60 vCPUs (Intel Xeon).", "r²SCAN+rVV10 relaxation of a slab in our DFT code, 2 runs (96 to 120 atoms): 129 to 283 s each on 16 vCPUs (AMD EPYC).", "r²SCAN+rVV10 single point of a slab in our DFT code, 2 runs (96 to 120 atoms): 193 to 312 s each on 16 vCPUs (Intel Xeon)."]}